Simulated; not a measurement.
{"material": "F-43m SiC(111)B on P6₃/mmc WS₂(0001)", "family": "junctions of semiconductors and insulators", "design": {"substrate": "WS2", "film": "SiC", "fit": 1}, "method": "One abrupt interface between two stoichiometric slabs in vacuum, at 0 K, with the film strained to the substrate. Indices are on the axes of each space group's standard setting. Each crystal was relaxed beforehand in r²SCAN+rVV10 in VASP. The learned potential PET-MAD ranked its faces and endings, and with D3 chose the arrangement, and but for magnetic metals and some other magnets set the film's thinning and inner displacements and each slab's far face, which DFT holds as they are. r²SCAN+rVV10 in our DFT code (PAW, 480 eV, dipole correction) relaxed up to 6 Å on each side of the interface, and the same atoms of each slab alone, for up to three pairs of endings. The values are those of the pair with the highest work of separation less the cost of its two cuts, which is the potential's less what the bare slabs gain in DFT. Band edges are those of the unstrained bulk crystals in HSE06, plus any spin–orbit shift from r²SCAN in VASP, lined up by the atoms' potentials in each slab's middle, and followed to the interface along any field there.", "check_against_measurements": {"summary": "The valence offsets were compared with published measurements on 103 pairs, whatever face was measured, and the conduction offsets on 40, many of them derived from measured gaps. They were 0.91 and 0.93 eV off (root mean square). Half of the valence offsets were within 0.38 eV, but 19 missed by over 1 eV, and the worst by 3.9 eV. Sorted afterwards, those with a face that is said to be made neutral by a partly filled plane, or with a warning of a field, did no better than predicting no change, and those with a gap of over 6 eV were about 1.2 eV off. The work and the dipole are unchecked. About a fifth of the library was added after this comparison: most of its magnets, ordered alloys and semimetals, every crystal of over 24 atoms, and those with Pr, Nd or a noble gas.", "properties": {"valence offset": {"bar": "missed, with a mean error in a change of 0.92 eV, against a bar of 0.35 and 1.76 for predicting no change", "least_change_taken_as_resolved": "0.95 eV"}, "conduction offset": {"bar": "missed, with a mean error in a change of 0.70 eV, against a bar of 0.35 and 1.42 for predicting no change", "least_change_taken_as_resolved": "0.95 eV"}}}, "known_limit": "Our DFT code often warns that a k-mesh, which is shifted off Γ, lacks the crystal's symmetry. For 107 bulk crystals with that warning, the HSE06 gaps were within 0.1 eV of VASP's. Its effect on the slabs is untested.", "warnings": ["Nothing tests how far the two crystals would react in time, or whether this interface could be grown. Other faces, endings or oxygen contents can give very different values."], "caution": "Some of these results are doubtful; see the notes after them.", "substrate": {"formula": "WS2", "space_group": "P6_3/mmc", "lattice_lengths_A": [3.167, 3.167, 12.419], "face": "(0001)", "cells_in_the_ending": 1, "outer_planes_before_relaxing": "S, W at 1.6 Å", "on_the_relaxed_bare_face": "each element's outermost atom lies at a depth of 0.0 Å for S and 1.6 Å for W", "hse06_gap_eV": 1.5, "r2scan_rvv10_gap_without_spin_orbit_coupling_eV": 1.11, "spin_orbit_coupling_included": true, "bare_ionisation_energy_eV": 5.45, "bare_electron_affinity_eV": 3.95}, "film": {"formula": "SiC", "space_group": "F-43m", "lattice_lengths_A": [4.35, 4.35, 4.35], "face": "(111)B", "cells_in_the_ending": 4, "outer_planes_before_relaxing": "Si, C₄ at 1.9 Å, Si₄ at 2.5 Å", "on_the_relaxed_bare_face": "each element's outermost atom lies at a depth of 0.0 Å for Si and 0.9 Å for C", "note": "The lattice lengths are the unstrained crystal's, and the bare levels the strained film's.", "hse06_gap_eV": 2.22, "r2scan_rvv10_gap_without_spin_orbit_coupling_eV": 1.68, "spin_orbit_coupling_included": false, "bare_ionisation_energy_eV": 6.23, "bare_electron_affinity_eV": 4.0}, "fit": "4 cells of SiC(111)B on 4 of WS₂(0001), with [1-10] along [11-20], in 34.8 Å² and 120 atoms; the film is strained by +3.0% and +3.0% in the plane and −0.6% along its normal", "values": {"valence_offset_eV": -0.17, "conduction_offset_eV": 0.55, "work_of_separation_J_per_m2": 0.6, "shortest_distance_across_A": 2.31, "interface_dipole_eV": 0.6, "alignment": "straddling (type I), with the lower conduction edge in WS₂ and the higher valence edge in WS₂"}, "standard_errors": {"valence_offset_eV": 0.07, "conduction_offset_eV": 0.07, "interface_dipole_eV": 0.07}, "definitions": {"valence_offset_eV": "The film's valence edge less the substrate's.", "conduction_offset_eV": "The film's conduction edge less the substrate's.", "work_of_separation_J_per_m2": "The energy to part the interface into two relaxed slabs, with the film still strained.", "shortest_distance_across_A": "The shortest distance between an atom of the substrate and one of the film.", "interface_dipole_eV": "How far joining raises the film's levels against the substrate's, from where a common vacuum level puts them.", "standard_errors": "Rough allowances for tied endings, a field in a slab, charge in r²SCAN's bands or a semimetal's gap on the k-mesh. They aren't statistical, and leave out the method's own error."}, "search": ["the learned potential PET-MAD, with D3's dispersion, relaxed 32 placings of 2 pairs of endings, and has a work of separation of 0.85 J/m² for this one", "WS₂ ends, before relaxing and in one cell of its face, in S, W at 1.6 Å", "SiC(111)B is made neutral by a partly filled outer plane, and ends, before relaxing and in 4 cells of its face, in Si, C₄ at 1.9 Å, Si₄ at 2.5 Å"], "other_endings": ["in the same DFT with SiC ending in C₃, Si₄ at 0.6 Å, C₄ at 2.5 Å, which ranks 0.03 J/m² behind: valence offset −1.58 eV, conduction offset −0.86 eV, dipole +0.73 eV and work of separation 0.45 J/m², with a bare ionisation energy of 7.77 eV for SiC and C–S nearest across (its joined cell's furthest atom, of Si, moved 0.31 Å; less sure, for a field in a slab, charge in r²SCAN's own bands, states deep in a bare slab's gap and a rearranged bare slab)"], "bonding": "shortest distance across 2.31 Å (Si–S, the film's atom first); contacts within 1.17 times their covalent radii and 0.7 Å of both atoms' shortest: Si–S 2.9 per nm² at 2.31 Å", "structure": {"cell_A": [[6.335, 0.0, 0.0], [-3.167, 5.486, 0.0], [0.0, 0.0, 60.48]], "symbols": "S W S S W S S W S S W S S W S S W S S W S S W S S W S S W S S W S S W S S W S S W S S W S S W S Si Si Si C C C C Si Si Si Si C C C C Si Si Si Si C C C C Si Si Si Si C C C C Si Si Si Si C C C C Si Si Si Si C C C C Si Si Si Si C C C C Si Si Si Si C C C C Si Si Si Si C C C C Si", "substrate_atoms": 48, "positions_from_the_learned_potential_A": [[1.58, 0.91, 7.71], [-0.0, 1.83, 9.27], [1.58, 0.91, 10.83], [-0.0, 1.83, 13.89], [1.58, 0.91, 15.45], [-0.0, 1.83, 17.01], [1.58, 0.91, 20.1], [-0.0, 1.83, 21.66], [1.58, 0.91, 23.22], [-1.57, 2.74, 26.22], [0.01, 1.82, 27.8], [-1.57, 2.73, 29.37], [0.0, 3.66, 7.71], [-1.58, 4.57, 9.27], [0.0, 3.66, 10.83], [-1.58, 4.57, 13.89], [-0.0, 3.66, 15.45], [-1.58, 4.57, 17.01], [-0.0, 3.66, 20.1], [-1.58, 4.57, 21.66], [-0.0, 3.66, 23.22], [-3.15, 5.48, 26.22], [-1.59, 4.55, 27.79], [-3.15, 5.48, 29.37], [4.75, 0.91, 7.71], [3.17, 1.83, 9.27], [4.75, 0.91, 10.83], [3.17, 1.83, 13.89], [4.75, 0.91, 15.45], [3.17, 1.83, 17.01], [4.75, 0.91, 20.1], [3.17, 1.83, 21.66], [4.75, 0.91, 23.22], [1.6, 2.74, 26.22], [3.18, 1.85, 27.79], [1.59, 2.73, 29.37], [3.17, 3.66, 7.71], [1.58, 4.57, 9.27], [3.17, 3.66, 10.83], [1.58, 4.57, 13.89], [3.17, 3.66, 15.45], [1.58, 4.57, 17.01], [3.17, 3.66, 20.1], [1.58, 4.57, 21.66], [3.17, 3.66, 23.22], [0.01, 5.48, 26.24], [1.62, 4.55, 27.79], [0.01, 5.48, 29.3], [-1.6, 4.53, 52.77], [1.66, 4.53, 52.77], [3.2, 1.87, 52.77], [1.69, 2.77, 52.51], [4.71, 2.77, 52.51], [3.2, 5.39, 52.51], [0.03, 5.47, 52.55], [-1.55, 2.73, 50.63], [1.61, 2.73, 50.63], [0.03, 5.48, 50.55], [-3.14, 5.48, 50.63], [1.61, 0.9, 50.01], [4.78, 0.91, 50.01], [3.2, 3.65, 49.98], [0.03, 3.64, 50.02], [4.78, 0.9, 48.11], [1.61, 0.9, 48.11], [0.03, 3.65, 48.11], [3.2, 3.65, 48.11], [-1.55, 4.56, 47.5], [1.61, 4.56, 47.5], [3.2, 1.82, 47.5], [0.03, 1.82, 47.5], [1.61, 4.56, 45.61], [-1.55, 4.56, 45.61], [0.03, 1.82, 45.61], [3.2, 1.82, 45.61], [-1.55, 2.73, 45.0], [1.61, 2.73, 45.0], [0.03, 5.48, 45.0], [-3.14, 5.48, 45.0], [1.61, 2.73, 43.12], [-1.55, 2.73, 43.12], [-3.14, 5.48, 43.12], [0.03, 5.48, 43.12], [4.78, 0.9, 42.51], [1.61, 0.9, 42.51], [0.03, 3.65, 42.51], [3.2, 3.65, 42.51], [1.61, 0.9, 40.62], [4.78, 0.9, 40.62], [3.2, 3.65, 40.62], [0.03, 3.65, 40.62], [1.61, 4.56, 40.01], [-1.55, 4.56, 40.01], [0.03, 1.82, 40.01], [3.2, 1.82, 40.01], [-1.55, 4.56, 38.12], [1.61, 4.56, 38.12], [3.2, 1.82, 38.12], [0.03, 1.82, 38.12], [1.61, 2.73, 37.51], [-1.55, 2.73, 37.51], [-3.14, 5.48, 37.51], [0.03, 5.48, 37.51], [-1.56, 2.74, 35.61], [1.62, 2.74, 35.61], [0.03, 5.48, 35.64], [-3.14, 5.47, 35.61], [1.62, 0.9, 35.07], [4.77, 0.9, 35.07], [3.19, 3.65, 34.89], [0.03, 3.66, 35.07], [4.86, 0.95, 33.19], [1.53, 0.95, 33.19], [0.03, 3.56, 33.19], [3.19, 3.65, 32.84], [-1.44, 4.64, 32.5], [1.49, 4.63, 32.5], [3.19, 1.68, 32.5], [0.03, 1.82, 32.68], [0.02, 5.48, 31.59]], "relaxed_positions_A": [[1.58, 0.91, 7.71], [-0.0, 1.83, 9.27], [1.58, 0.91, 10.83], [0.0, 1.83, 13.89], [1.58, 0.91, 15.45], [0.0, 1.83, 17.01], [1.58, 0.91, 20.1], [0.0, 1.83, 21.66], [1.58, 0.91, 23.22], [-1.57, 2.74, 26.29], [0.01, 1.82, 27.87], [-1.56, 2.73, 29.45], [0.0, 3.66, 7.71], [-1.58, 4.57, 9.27], [0.0, 3.66, 10.83], [-1.58, 4.57, 13.89], [0.0, 3.66, 15.45], [-1.58, 4.57, 17.01], [0.0, 3.66, 20.1], [-1.58, 4.57, 21.66], [0.0, 3.66, 23.22], [-3.15, 5.48, 26.29], [-1.59, 4.55, 27.86], [-3.15, 5.49, 29.45], [4.75, 0.91, 7.71], [3.17, 1.83, 9.27], [4.75, 0.91, 10.83], [3.17, 1.83, 13.89], [4.75, 0.91, 15.45], [3.17, 1.83, 17.01], [4.75, 0.91, 20.1], [3.17, 1.83, 21.66], [4.75, 0.91, 23.22], [1.6, 2.74, 26.29], [3.18, 1.85, 27.86], [1.59, 2.73, 29.45], [3.17, 3.66, 7.71], [1.58, 4.57, 9.27], [3.17, 3.66, 10.83], [1.58, 4.57, 13.89], [3.17, 3.66, 15.45], [1.58, 4.57, 17.01], [3.17, 3.66, 20.1], [1.58, 4.57, 21.66], [3.17, 3.66, 23.22], [0.01, 5.48, 26.32], [1.62, 4.55, 27.86], [0.02, 5.48, 29.37], [-1.61, 4.53, 52.81], [1.66, 4.53, 52.81], [3.19, 1.87, 52.81], [1.68, 2.77, 52.55], [4.71, 2.77, 52.55], [3.19, 5.39, 52.55], [0.02, 5.47, 52.59], [-1.55, 2.73, 50.67], [1.6, 2.73, 50.67], [0.03, 5.48, 50.58], [-3.14, 5.48, 50.67], [1.61, 0.91, 50.05], [4.78, 0.91, 50.05], [3.19, 3.65, 50.02], [0.02, 3.65, 50.05], [4.78, 0.91, 48.15], [1.61, 0.91, 48.15], [0.02, 3.65, 48.15], [3.19, 3.65, 48.15], [-1.56, 4.56, 47.54], [1.61, 4.56, 47.54], [3.19, 1.82, 47.54], [0.02, 1.82, 47.54], [1.61, 4.56, 45.65], [-1.56, 4.56, 45.65], [0.02, 1.82, 45.65], [3.19, 1.82, 45.65], [-1.56, 2.74, 45.04], [1.61, 2.74, 45.04], [0.02, 5.48, 45.04], [-3.14, 5.48, 45.04], [1.61, 2.74, 43.15], [-1.56, 2.74, 43.15], [-3.14, 5.48, 43.15], [0.02, 5.48, 43.15], [4.78, 0.91, 42.54], [1.61, 0.91, 42.54], [0.02, 3.65, 42.54], [3.19, 3.65, 42.54], [1.61, 0.91, 40.66], [4.78, 0.91, 40.66], [3.19, 3.65, 40.66], [0.02, 3.65, 40.66], [1.61, 4.56, 40.05], [-1.56, 4.56, 40.05], [0.02, 1.82, 40.05], [3.19, 1.82, 40.05], [-1.56, 4.56, 38.16], [1.61, 4.56, 38.16], [3.19, 1.82, 38.16], [0.02, 1.82, 38.16], [1.61, 2.74, 37.55], [-1.56, 2.74, 37.55], [-3.14, 5.48, 37.55], [0.02, 5.48, 37.55], [-1.57, 2.74, 35.65], [1.61, 2.74, 35.65], [0.02, 5.48, 35.67], [-3.14, 5.47, 35.65], [1.61, 0.9, 35.09], [4.77, 0.9, 35.09], [3.19, 3.65, 34.92], [0.02, 3.65, 35.09], [4.86, 0.96, 33.23], [1.52, 0.96, 33.23], [0.02, 3.55, 33.23], [3.19, 3.65, 32.9], [-1.45, 4.63, 32.52], [1.49, 4.63, 32.52], [3.19, 1.69, 32.52], [0.02, 1.82, 32.65], [0.02, 5.48, 31.68]], "largest_force_eV_per_A": 0.023}, "notes_on_the_results": {"warnings": ["The slab of SiC carries a field, by which its levels are put 0.46 eV higher at the interface than in its middle. The values are less sure for that.", "Alone, the slab of SiC has states deep in its gap, as a face that isn't fully reconstructed does. Its bare levels, the dipole and the work may therefore be far from a real surface's, and so may the line-up where the crystals hardly bond.", "The joined cell has rearranged, moving an atom of W in WS₂ by 1.8 Å and an atom of Si in SiC by 2.1 Å, and another search could end elsewhere.", "Alone, the slab of WS₂ has rearranged, moving an atom of S by 1.8 Å, much as in the joined cell. Its bare levels are that slab's, and the work is measured against it.", "Alone, the slab of SiC has rearranged, moving an atom of Si by 2.1 Å. Its bare levels are that slab's, and the work is measured against it."]}, "run_times": ["structure search with the learned potential PET-MAD and D3 (120 atoms): 390 s on 16 vCPUs (AMD EPYC).", "r²SCAN+rVV10 potentials and edges of a bulk crystal in our DFT code, 2 runs (2 to 6 atoms): 6 to 7 s each on 16 vCPUs (AMD EPYC, Intel Xeon).", "HSE06 band edges of a bulk crystal in our DFT code, 2 runs (2 to 6 atoms): 8 to 10 s each on 16 vCPUs (AMD EPYC, Intel Xeon).", "r²SCAN+rVV10 relaxation of a slab in our DFT code, 5 runs (48 to 120 atoms): 90 to 592 s each on 16 vCPUs (Intel Xeon).", "r²SCAN+rVV10 single point of a slab in our DFT code, 5 runs (48 to 120 atoms): 25 to 255 s each on 16 vCPUs (Intel Xeon)."]}